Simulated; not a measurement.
{"material": "One layer of WS₂ on one polar layer of α-In₂Se₃-type Al₂Se₃, in both of its polarities", "series": ["One layer of a semiconductor on one of α-In₂Se₃-type Al₂Se₃: the semiconductor, and with it the polar layer's strain changes", "One layer of WS₂ on one polar layer: the polar layer, and with it that layer's strain changes"], "method": "Plane-wave PAW DFT in VASP, with static nuclei and a dipole correction, for a free-standing stack. It's relaxed in r²SCAN+rVV10 at 380 eV and 6×6 k-points, and again in each of rev-vdW-DF2 and optB86b-vdW, on that method's own lattice. The cell has 2×2 of the semiconductor, on its own lattice, over √3×√3 of the polar layer, which is strained to fit it. Their lattices are 30° apart. HSE06-D3(BJ) gives single points on the r²SCAN+rVV10 structures, at 350 eV and 3×3 k-points. Levels are generalised Kohn–Sham ones, on the mesh and the lines of symmetry, or for HSE06 on its mesh and at the main method's edges and valleys. Spin–orbit coupling is left out unless it's named, and starts with spin were tried in r²SCAN+rVV10. Each layer's type of structure is assumed, and it may never have been made in that form. In each polarity, every registry in which the layers share a threefold axis was roughly relaxed in rev-vdW-DF2, with the semiconductor as it is and turned by 60°, and all methods take the lowest. No lower symmetry was tried. The FFT grids are set by hand, so that compared runs share them, and VASP warns wherever one is under its accurate size.", "definitions": "The binding energy is against the layers alone on the same lattice, per area of one interface, and a spacing is between the facing planes of atoms. The potential's step is the electrostatic potential in the vacuum above less that below, and so is positive where the dipole points up. An electron's vacuum level is that much higher below than above. The polarisation is the dipole per area, which is ε₀ times the step. The moved electrons are those that cross the middle of a gap as the layers are put together. A layer's edge is its highest filled or lowest empty state that lies mostly on its atoms, and is null if under 70% of that state does, if it may be a nearly free state, if the filled and empty bands cross, or if none was among the calculated bands.", "known_errors": ["These junctions weren't checked against measurements. The polar layer's strain moves its band edges, and a real junction would have a moiré in its place.", "These methods' gaps, HSE06's included, are usually under a free layer's quasiparticle gap, so they can close the gap, and move charge across it, where a real junction wouldn't."], "layers_from_the_bottom": [{"layer": "α-In₂Se₃-type Al₂Se₃", "structure": "of α-In₂Se₃'s type", "r²SCAN+rVV10": {"own_lattice_constant_A": 3.748, "strain_percent": -2.24, "size_of_its_own_step_V": 2.013}}, {"layer": "WS₂", "structure": "trigonal prismatic (H)", "r²SCAN+rVV10": {"own_lattice_constant_A": 3.173, "strain_percent": 0.0, "size_of_its_own_step_V": 0.0}}], "polarities": {"its dipole towards the semiconductor, which lies on its fourfold side": {"rev-vdW-DF2's_rough_energy_in_each_registry_meV_per_A2": [0.0, 0.02, 0.02], "binding_energy_meV_per_A2": {"r²SCAN+rVV10": 15.21}, "spacing_A": {"r²SCAN+rVV10": 3.5, "rev-vdW-DF2": 3.42, "optB86b-vdW": 3.43}, "potential's_step_V": {"r²SCAN+rVV10": 1.922, "rev-vdW-DF2": 1.698, "optB86b-vdW": 1.719, "HSE06-D3(BJ)": 1.973}, "electrons_moved_up_to_the_semiconductor_1e12_per_cm2": {"r²SCAN+rVV10": [2.26]}, "gap_eV": {"r²SCAN+rVV10": 0.728, "rev-vdW-DF2": 0.619, "rev-vdW-DF2 with spin–orbit coupling": 0.45, "optB86b-vdW": 0.615, "HSE06": 1.125}, "valence_and_conduction_edges_against_the_vacuum_above_eV": {"r²SCAN+rVV10": [-4.716, -3.988], "rev-vdW-DF2": [-4.671, -4.052], "rev-vdW-DF2 with spin–orbit coupling": [-4.573, -4.123], "optB86b-vdW": [-4.609, -3.995], "HSE06": [-4.922, -3.797]}, "their_places_in_the_common_cell's_folded_zone": {"r²SCAN+rVV10": ["0.29 of the way from Γ to K, with 100% and 0% on the layers from the bottom", "K, with 0% and 100% on the layers from the bottom"], "rev-vdW-DF2 with spin–orbit coupling": ["Γ, with 100% and 0% on the layers from the bottom", "K, with 1% and 99% on the layers from the bottom"], "HSE06": ["0.29 of the way from Γ to K, with 100% and 0% on the layers from the bottom", "K, with 0% and 100% on the layers from the bottom"]}, "alignment": {"r²SCAN+rVV10": "staggered, with the valence edge on the polar layer and the conduction edge on the semiconductor", "rev-vdW-DF2": "staggered, with the valence edge on the polar layer and the conduction edge on the semiconductor", "rev-vdW-DF2 with spin–orbit coupling": "staggered, with the valence edge on the polar layer and the conduction edge on the semiconductor", "optB86b-vdW": "staggered, with the valence edge on the polar layer and the conduction edge on the semiconductor", "HSE06": "staggered, with the valence edge on the polar layer and the conduction edge on the semiconductor"}, "semiconductor's_valence_and_conduction_edges_over_the_polar_layer's_eV": {"r²SCAN+rVV10": [-1.105, -1.105], "rev-vdW-DF2": [null, null], "rev-vdW-DF2 with spin–orbit coupling": [-1.158, -0.922], "optB86b-vdW": [null, null], "HSE06": [-1.125, -1.097]}, "semiconductor's_edges_against_the_vacuum_below_the_polar_layer_eV": {"r²SCAN+rVV10": [-7.743, -5.91], "rev-vdW-DF2": [null, -5.75], "rev-vdW-DF2 with spin–orbit coupling": [-7.421, -5.814], "optB86b-vdW": [null, -5.713], "HSE06": [-8.021, -5.77]}}, "its dipole away from the semiconductor, which lies on its sixfold side": {"rev-vdW-DF2's_rough_energy_in_each_registry_meV_per_A2": [0.0, 0.01, 0.03], "binding_energy_meV_per_A2": {"r²SCAN+rVV10": 15.57}, "spacing_A": {"r²SCAN+rVV10": 3.49, "rev-vdW-DF2": 3.4, "optB86b-vdW": 3.41}, "potential's_step_V": {"r²SCAN+rVV10": -2.054, "rev-vdW-DF2": -1.855, "optB86b-vdW": -1.859, "HSE06-D3(BJ)": -2.038}, "electrons_moved_up_to_the_semiconductor_1e12_per_cm2": {"r²SCAN+rVV10": [1.36]}, "gap_eV": {"r²SCAN+rVV10": 1.066, "rev-vdW-DF2": 0.962, "rev-vdW-DF2 with spin–orbit coupling": 0.755, "optB86b-vdW": 0.964, "HSE06": 1.411}, "valence_and_conduction_edges_against_the_vacuum_above_eV": {"r²SCAN+rVV10": [-5.92, -4.854], "rev-vdW-DF2": [-5.942, -4.979], "rev-vdW-DF2 with spin–orbit coupling": [-5.733, -4.978], "optB86b-vdW": [-5.892, -4.928], "HSE06": [-6.126, -4.715]}, "their_places_in_the_common_cell's_folded_zone": {"r²SCAN+rVV10": ["Γ, with 4% and 96% on the layers from the bottom", "M, with 99% and 1% on the layers from the bottom"], "rev-vdW-DF2 with spin–orbit coupling": ["K, with 0% and 100% on the layers from the bottom", "M, with 98% and 2% on the layers from the bottom"], "HSE06": ["K, with 0% and 100% on the layers from the bottom", "M, with 99% and 1% on the layers from the bottom"]}, "alignment": {"r²SCAN+rVV10": "staggered, with the valence edge on the semiconductor and the conduction edge on the polar layer", "rev-vdW-DF2": "staggered, with the valence edge on the semiconductor and the conduction edge on the polar layer", "rev-vdW-DF2 with spin–orbit coupling": "staggered, with the valence edge on the semiconductor and the conduction edge on the polar layer", "optB86b-vdW": "staggered, with the valence edge on the semiconductor and the conduction edge on the polar layer", "HSE06": "staggered, with the valence edge on the semiconductor and the conduction edge on the polar layer"}, "semiconductor's_valence_and_conduction_edges_over_the_polar_layer's_eV": {"r²SCAN+rVV10": [0.773, 0.866], "rev-vdW-DF2": [0.491, 0.926], "rev-vdW-DF2 with spin–orbit coupling": [0.596, null], "optB86b-vdW": [0.494, 0.933], "HSE06": [0.801, 0.919]}, "semiconductor's_edges_against_the_vacuum_below_the_polar_layer_eV": {"r²SCAN+rVV10": [-3.866, -1.934], "rev-vdW-DF2": [-4.087, -2.198], "rev-vdW-DF2 with spin–orbit coupling": [-3.882, null], "optB86b-vdW": [-4.032, -2.136], "HSE06": [-4.088, -1.758]}}}, "changes_as_the_dipole_turns_towards_the_semiconductor": {"energy_meV_per_A2": {"r²SCAN+rVV10": 0.36, "rev-vdW-DF2": 0.35, "optB86b-vdW": 0.29, "HSE06-D3(BJ)": 0.64}, "methods_agree_on_the_lower_polarity": "yes", "potential's_step_V": {"r²SCAN+rVV10": 3.975, "rev-vdW-DF2": 3.553, "optB86b-vdW": 3.578, "HSE06-D3(BJ)": 4.012}, "mean_electrostatic_potential_at_the_semiconductor's_atoms_over_the_polar_layer's_V": {"r²SCAN+rVV10": 1.972, "rev-vdW-DF2": 1.755, "rev-vdW-DF2 with spin–orbit coupling": 1.749, "optB86b-vdW": 1.769, "HSE06": 1.995}, "semiconductor's_valence_edge_over_the_polar_layer's_eV": {"r²SCAN+rVV10": -1.878, "rev-vdW-DF2 with spin–orbit coupling": -1.754, "HSE06": -1.926, "methods_agree_on_the_sign": "yes"}, "semiconductor's_conduction_edge_over_the_polar_layer's_eV": {"r²SCAN+rVV10": -1.971, "HSE06": -2.016, "methods_agree_on_the_sign": "yes"}}, "r²SCAN+rVV10_structure_with_the_dipole_towards_the_semiconductor": {"cell_A": [[5.4963, -3.1733, 0.0], [5.4963, 3.1733, 0.0], [0.0, 0.0, 27.0]], "fractional_positions": {"Se": "0.6668 0.9999 0.2607; 0.0000 0.0000 0.3659; 0.6654 0.0012 0.4936; 0.9999 0.3333 0.2607; 0.3333 0.3333 0.3655; 0.0012 0.3335 0.4936; 0.3333 0.6668 0.2607; 0.6667 0.6667 0.3659; 0.3335 0.6654 0.4936", "Al": "0.3333 0.9999 0.3065; 0.0000 0.0000 0.4511; 0.6667 0.3333 0.3065; 0.3333 0.3333 0.4505; 0.9999 0.6667 0.3065; 0.6667 0.6667 0.4510", "S": "0.8344 0.8322 0.6234; 0.8337 0.8329 0.7393; 0.8322 0.3334 0.6234; 0.8329 0.3334 0.7393; 0.3334 0.8344 0.6234; 0.3334 0.8337 0.7393; 0.3333 0.3333 0.6232; 0.3333 0.3333 0.7393", "W": "0.0000 0.0000 0.6814; 0.0001 0.4994 0.6813; 0.5005 0.0001 0.6813; 0.4994 0.5005 0.6813"}}, "run_times": ["r²SCAN+rVV10 relaxation in VASP, 5 runs (3 to 5 atoms): 62 to 246 s each on 8 vCPUs (AMD EPYC, Intel Xeon).", "rev-vdW-DF2 relaxation in VASP, 3 runs (3 to 5 atoms): 80 to 190 s each on 8 vCPUs (AMD EPYC).", "rev-vdW-DF2 relaxation in VASP, 8 runs (27 atoms): 230 to 485 s each on 32 vCPUs (AMD EPYC, Intel Xeon).", "r²SCAN+rVV10 relaxation in VASP, 2 runs (27 atoms): 359 to 367 s each on 32 vCPUs (AMD EPYC, Intel Xeon).", "r²SCAN+rVV10 single point and bands in VASP, 2 runs (27 atoms): 432 to 448 s each on 32 vCPUs (AMD EPYC).", "r²SCAN+rVV10 single points in VASP (12 atoms): 241 s on 16 vCPUs (AMD EPYC).", "rev-vdW-DF2 single point and bands in VASP, 2 runs (27 atoms): 302 to 755 s each on 32 vCPUs (AMD EPYC).", "rev-vdW-DF2 single point and bands with spin–orbit coupling in VASP, 2 runs (27 atoms): 1,626 to 1,924 s each on 32 vCPUs (AMD EPYC).", "rev-vdW-DF2 single points in VASP (12 atoms): 323 s on 8 vCPUs (AMD EPYC).", "optB86b-vdW relaxation in VASP, 3 runs (3 to 5 atoms): 81 to 179 s each on 8 vCPUs (AMD EPYC).", "optB86b-vdW relaxation in VASP, 2 runs (27 atoms): 272 to 343 s each on 32 vCPUs (AMD EPYC).", "optB86b-vdW single point and bands in VASP, 2 runs (27 atoms): 225 to 341 s each on 32 vCPUs (AMD EPYC, Intel Xeon).", "optB86b-vdW single points in VASP (12 atoms): 208 s on 8 vCPUs (AMD EPYC).", "r²SCAN+rVV10 single points with spin in VASP, 2 runs (27 atoms): 877 to 989 s each on 32 vCPUs (AMD EPYC).", "r²SCAN+rVV10 single points of the layers, together and alone, in VASP, 2 runs (27 atoms): 308 to 476 s each on 32 vCPUs (AMD EPYC).", "HSE06-D3(BJ) single point in VASP, 2 runs (27 atoms): 813 to 1,046 s each on 32 vCPUs (AMD EPYC, Intel Xeon)."]}